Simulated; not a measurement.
{"material": "I4₁/amd BaCu₂O₂(001) on Pnma SrHfO₃(010)", "family": "junctions of semiconductors and insulators", "design": {"substrate": "SrHfO3", "film": "BaCu2O2", "fit": 1}, "method": "One abrupt interface between two stoichiometric slabs in vacuum, at 0 K, with the film strained to the substrate. Indices are on the axes of each space group's standard setting. Each crystal was relaxed beforehand in r²SCAN+rVV10 in VASP. The learned potential PET-MAD ranked its faces and endings, and with D3 chose the arrangement, and but for magnetic metals and some other magnets set the film's thinning and inner displacements and each slab's far face, which DFT holds as they are. r²SCAN+rVV10 in our DFT code (PAW, 480 eV, dipole correction) relaxed up to 6 Å on each side of the interface, and the same atoms of each slab alone, for up to three pairs of endings. The values are those of the pair with the highest work of separation less the cost of its two cuts, which is the potential's less what the bare slabs gain in DFT. Band edges are those of the unstrained bulk crystals in HSE06, plus any spin–orbit shift from r²SCAN in VASP, lined up by the atoms' potentials in each slab's middle, and followed to the interface along any field there.", "check_against_measurements": {"summary": "The valence offsets were compared with published measurements on 103 pairs, whatever face was measured, and the conduction offsets on 40, many of them derived from measured gaps. They were 0.91 and 0.93 eV off (root mean square). Half of the valence offsets were within 0.38 eV, but 19 missed by over 1 eV, and the worst by 3.9 eV. Sorted afterwards, those with a face that is said to be made neutral by a partly filled plane, or with a warning of a field, did no better than predicting no change, and those with a gap of over 6 eV were about 1.2 eV off. The work and the dipole are unchecked. About a fifth of the library was added after this comparison: most of its magnets, ordered alloys and semimetals, every crystal of over 24 atoms, and those with Pr, Nd or a noble gas.", "properties": {"valence offset": {"bar": "missed, with a mean error in a change of 0.92 eV, against a bar of 0.35 and 1.76 for predicting no change", "least_change_taken_as_resolved": "0.95 eV"}, "conduction offset": {"bar": "missed, with a mean error in a change of 0.70 eV, against a bar of 0.35 and 1.42 for predicting no change", "least_change_taken_as_resolved": "0.95 eV"}}}, "known_limit": "Our DFT code often warns that a k-mesh, which is shifted off Γ, lacks the crystal's symmetry. For 107 bulk crystals with that warning, the HSE06 gaps were within 0.1 eV of VASP's. Its effect on the slabs is untested.", "warnings": ["Nothing tests how far the two crystals would react in time, or whether this interface could be grown. Other faces, endings or oxygen contents can give very different values."], "caution": "Some of these results are doubtful; see the notes after them.", "substrate": {"formula": "SrHfO3", "space_group": "Pnma", "lattice_lengths_A": [5.779, 8.146, 5.761], "face": "(010)", "cells_in_the_ending": 1, "outer_planes_before_relaxing": "Hf₂O₂, O₂ at 0.6 Å, Sr₂O₂ at 2.3 Å", "on_the_relaxed_bare_face": "each element's outermost atom lies at a depth of 0.0 Å for O, 0.3 Å for Hf and 2.1 Å for Sr", "hse06_gap_eV": 5.74, "r2scan_rvv10_gap_without_spin_orbit_coupling_eV": 4.77, "spin_orbit_coupling_included": true, "bare_ionisation_energy_eV": 6.8, "bare_electron_affinity_eV": 1.06}, "film": {"formula": "BaCu2O2", "space_group": "I4_1/amd", "lattice_lengths_A": [5.693, 5.693, 10.027], "face": "(001)", "cells_in_the_ending": 1, "outer_planes_before_relaxing": "Cu, BaO₂ at 1.3 Å, Cu₂ at 2.5 Å (the cut goes through a plane of Cu₂, and leaves it partly filled, with Cu)", "on_the_relaxed_bare_face": "each element's outermost atom lies at a depth of 0.0 Å for O, 0.0 Å for Ba and 0.0 Å for Cu", "note": "The lattice lengths are the unstrained crystal's, and the bare levels the strained film's.", "hse06_gap_eV": 2.58, "r2scan_rvv10_gap_without_spin_orbit_coupling_eV": 1.58, "spin_orbit_coupling_included": true, "bare_ionisation_energy_eV": 4.3, "bare_electron_affinity_eV": 1.72}, "fit": "1 cell of BaCu₂O₂(001) on 1 of SrHfO₃(010), with [010] along [001], in 33.3 Å² and 90 atoms; the film is strained by +1.5% and +1.2% in the plane and −0.9% along its normal", "values": {"valence_offset_eV": 1.69, "conduction_offset_eV": -1.47, "work_of_separation_J_per_m2": 2.53, "shortest_distance_across_A": 2.0, "interface_dipole_eV": -0.81, "alignment": "straddling (type I), with the lower conduction edge in BaCu₂O₂ and the higher valence edge in BaCu₂O₂"}, "standard_errors": {}, "definitions": {"valence_offset_eV": "The film's valence edge less the substrate's.", "conduction_offset_eV": "The film's conduction edge less the substrate's.", "work_of_separation_J_per_m2": "The energy to part the interface into two relaxed slabs, with the film still strained.", "shortest_distance_across_A": "The shortest distance between an atom of the substrate and one of the film.", "interface_dipole_eV": "How far joining raises the film's levels against the substrate's, from where a common vacuum level puts them."}, "search": ["the learned potential PET-MAD, with D3's dispersion, relaxed 32 placings of 2 pairs of endings, and has a work of separation of 2.48 J/m² for this one", "SrHfO₃ ends, before relaxing and in one cell of its face, in Hf₂O₂, O₂ at 0.6 Å, Sr₂O₂ at 2.3 Å", "BaCu₂O₂ ends, before relaxing and in one cell of its face, in Cu, BaO₂ at 1.3 Å, Cu₂ at 2.5 Å (the cut goes through a plane of Cu₂, and leaves it partly filled, with Cu)"], "other_endings": ["in the same DFT with SrHfO₃ ending in Sr₂O₂, Hf₂O₂ at 1.9 Å, O₂ at 2.3 Å, which ranks 0.71 J/m² behind: valence offset +1.91 eV, conduction offset −1.25 eV, dipole +0.94 eV and work of separation 1.83 J/m², with a bare ionisation energy of 5.27 eV for SrHfO₃ and Cu–O nearest across (its joined cell's furthest atom, of Cu, moved 0.65 Å; less sure, for a rearranged bare slab)"], "bonding": "shortest distance across 2.00 Å (Cu–O, the film's atom first); contacts within 1.17 times their covalent radii and 0.7 Å of both atoms' shortest: Cu–O 3.0 per nm² at 2.00 Å, O–Hf 6.0 per nm² at 2.06–2.20 Å, Ba–O 6.0 per nm² at 2.60–2.83 Å", "structure": {"cell_A": [[5.761, 0.0, 0.0], [0.0, 5.779, 0.0], [0.0, 0.0, 51.2]], "symbols": "Sr Sr O O O O Hf Hf O O Sr Sr O O O O Hf Hf O O Sr Sr O O O O Hf Hf O O Sr Sr O O O O Hf Hf O O Sr Sr O O O O Hf Hf O O Cu O Ba O Cu Cu O Ba O Cu Cu O Ba O Cu Cu O Ba O Cu Cu O Ba O Cu Cu O Ba O Cu Cu O Ba O Cu Cu O Ba O Cu", "substrate_atoms": 50, "positions_from_the_learned_potential_A": [[3.0, 0.22, 6.78], [5.65, 3.11, 6.78], [3.24, 2.73, 6.64], [5.4, 5.62, 6.64], [1.18, 1.71, 8.4], [1.71, 4.6, 8.4], [0.01, 0.02, 8.63], [2.87, 2.91, 8.63], [4.58, 4.08, 8.92], [4.07, 1.19, 8.92], [2.9, 5.63, 10.73], [5.74, 2.74, 10.73], [2.5, 2.99, 10.72], [0.39, 0.1, 10.72], [4.14, 1.26, 12.46], [4.5, 4.15, 12.46], [2.88, 2.89, 12.75], [0.0, 0.0, 12.75], [1.62, 4.52, 13.04], [1.26, 1.63, 13.04], [2.85, 0.14, 14.78], [0.03, 3.03, 14.78], [3.27, 2.81, 14.78], [5.37, 5.7, 14.78], [1.26, 1.63, 16.53], [1.62, 4.52, 16.53], [0.0, 0.0, 16.82], [2.88, 2.89, 16.82], [4.5, 4.15, 17.11], [4.14, 1.26, 17.11], [2.91, 5.64, 18.86], [5.73, 2.75, 18.86], [2.49, 2.97, 18.86], [0.39, 0.08, 18.86], [4.14, 1.26, 20.57], [4.51, 4.14, 20.63], [2.88, 2.88, 20.89], [5.76, 0.0, 20.89], [1.62, 4.51, 21.2], [1.26, 1.62, 21.15], [2.83, 0.15, 22.93], [0.03, 3.03, 22.9], [3.26, 2.7, 22.95], [5.37, 0.0, 22.92], [1.18, 1.67, 24.7], [1.59, 4.45, 24.59], [5.7, 5.76, 24.98], [2.89, 2.92, 24.94], [4.6, 4.01, 25.03], [3.95, 1.07, 25.33], [4.93, 0.13, 44.48], [3.18, 5.5, 44.52], [3.04, 3.02, 44.56], [0.32, 2.96, 44.14], [0.28, 1.59, 42.97], [0.27, 4.35, 42.97], [0.32, 0.09, 41.93], [3.1, 0.08, 41.94], [3.11, 2.95, 41.85], [1.64, 2.95, 40.73], [4.56, 2.95, 40.72], [0.22, 2.94, 39.55], [0.22, 0.05, 39.43], [3.1, 0.04, 39.31], [3.1, 4.38, 38.19], [3.11, 1.49, 38.19], [3.1, 2.93, 37.07], [0.22, 2.94, 36.95], [0.22, 0.04, 36.84], [4.54, 0.05, 35.71], [1.66, 0.05, 35.71], [3.1, 0.05, 34.58], [3.1, 2.94, 34.47], [0.22, 2.93, 34.35], [0.22, 1.49, 33.22], [0.22, 4.38, 33.22], [0.22, 0.04, 32.1], [3.1, 0.05, 31.98], [3.1, 2.93, 31.87], [1.67, 2.93, 30.73], [4.54, 2.93, 30.74], [0.22, 2.92, 29.63], [0.22, 0.02, 29.5], [3.25, 0.11, 29.4], [3.05, 4.46, 28.28], [3.03, 1.64, 28.4], [2.83, 3.02, 27.14], [0.06, 2.86, 27.03], [0.58, 5.74, 26.94], [2.45, 0.24, 26.37]], "relaxed_positions_A": [[3.0, 0.22, 6.78], [5.65, 3.11, 6.78], [3.24, 2.73, 6.64], [5.4, 5.62, 6.64], [1.18, 1.71, 8.4], [1.71, 4.6, 8.4], [0.01, 0.02, 8.63], [2.87, 2.91, 8.63], [4.58, 4.08, 8.92], [4.07, 1.19, 8.92], [2.9, 5.63, 10.73], [5.74, 2.74, 10.73], [2.5, 2.99, 10.72], [0.39, 0.1, 10.72], [4.14, 1.26, 12.46], [4.5, 4.15, 12.46], [2.88, 2.89, 12.75], [0.0, 0.0, 12.75], [1.62, 4.52, 13.04], [1.26, 1.63, 13.04], [2.85, 0.14, 14.78], [0.03, 3.03, 14.78], [3.27, 2.81, 14.78], [5.37, 5.7, 14.78], [1.26, 1.63, 16.53], [1.62, 4.52, 16.53], [0.0, 0.0, 16.82], [2.88, 2.89, 16.82], [4.5, 4.15, 17.11], [4.14, 1.26, 17.11], [2.91, 5.64, 18.86], [5.73, 2.75, 18.86], [2.49, 2.97, 18.86], [0.39, 0.08, 18.86], [4.14, 1.26, 20.57], [4.51, 4.14, 20.63], [2.88, 2.88, 20.89], [5.76, 0.01, 20.89], [1.62, 4.51, 21.2], [1.26, 1.62, 21.15], [2.83, 0.15, 22.93], [0.03, 3.04, 22.9], [3.26, 2.71, 22.94], [5.38, 0.0, 22.92], [1.18, 1.67, 24.71], [1.6, 4.46, 24.62], [5.7, 5.77, 24.98], [2.89, 2.92, 24.95], [4.6, 4.01, 25.02], [3.95, 1.08, 25.32], [4.92, 0.13, 44.48], [3.17, 5.5, 44.52], [3.03, 3.02, 44.57], [0.31, 2.96, 44.14], [0.27, 1.59, 42.97], [0.27, 4.35, 42.97], [0.32, 0.09, 41.94], [3.09, 0.08, 41.94], [3.1, 2.95, 41.86], [1.64, 2.95, 40.73], [4.55, 2.95, 40.72], [0.22, 2.94, 39.55], [0.22, 0.05, 39.44], [3.1, 0.04, 39.32], [3.1, 4.38, 38.19], [3.1, 1.49, 38.19], [3.1, 2.93, 37.07], [0.22, 2.93, 36.95], [0.22, 0.04, 36.84], [4.54, 0.05, 35.71], [1.66, 0.05, 35.71], [3.1, 0.05, 34.58], [3.1, 2.94, 34.47], [0.22, 2.93, 34.35], [0.22, 1.49, 33.23], [0.22, 4.38, 33.23], [0.22, 0.04, 32.1], [3.1, 0.05, 31.98], [3.1, 2.93, 31.87], [1.67, 2.93, 30.73], [4.53, 2.93, 30.74], [0.22, 2.93, 29.63], [0.21, 0.02, 29.48], [3.23, 0.12, 29.41], [3.04, 4.47, 28.27], [3.02, 1.63, 28.38], [2.85, 3.02, 27.15], [0.05, 2.85, 27.01], [0.56, 5.74, 26.94], [2.47, 0.25, 26.38]], "largest_force_eV_per_A": 0.034}, "notes_on_the_results": {"warnings": ["BaCu₂O₂'s bare levels, and so the dipole, are those of its partly filled plane, and may be far from a real surface's. So may the line-up, where the crystals hardly bond.", "Alone, the slab of BaCu₂O₂ has rearranged, moving an atom of Cu by 1.2 Å. Its bare levels are that slab's, and the work is measured against it."]}, "run_times": ["structure search with the learned potential PET-MAD and D3 (90 atoms): 170 s on 16 vCPUs (AMD EPYC).", "r²SCAN+rVV10 potentials and edges of a bulk crystal in our DFT code, 2 runs (10 to 20 atoms): 6 to 13 s each on 16 vCPUs (AMD EPYC).", "HSE06 band edges of a bulk crystal in our DFT code (20 atoms): 32 s on 60 vCPUs (AMD EPYC).", "HSE06 band edges of a bulk crystal in our DFT code (10 atoms): 7 s on 16 vCPUs (AMD EPYC).", "r²SCAN+rVV10 relaxation of a slab in our DFT code, 5 runs (40 to 90 atoms): 80 to 504 s each on 16 vCPUs (AMD EPYC, Intel Xeon).", "r²SCAN+rVV10 single point of a slab in our DFT code, 5 runs (40 to 90 atoms): 21 to 149 s each on 16 vCPUs (AMD EPYC)."]}